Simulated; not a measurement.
{"material": "Cmcm SnSe(010) on I-42d CuAlTe₂(001)", "family": "junctions of semiconductors and insulators", "design": {"substrate": "CuAlTe2", "film": "SnSe Cmcm", "fit": 1}, "method": "One abrupt interface between two stoichiometric slabs in vacuum, at 0 K, with the film strained to the substrate. Indices are on the axes of each space group's standard setting. Each crystal was relaxed beforehand in r²SCAN+rVV10 in VASP. The learned potential PET-MAD ranked its faces and endings, and with D3 chose the arrangement, and but for magnetic metals and some other magnets set the film's thinning and inner displacements and each slab's far face, which DFT holds as they are. r²SCAN+rVV10 in our DFT code (PAW, 480 eV, dipole correction) relaxed up to 6 Å on each side of the interface, and the same atoms of each slab alone, for up to three pairs of endings. The values are those of the pair with the highest work of separation less the cost of its two cuts, which is the potential's less what the bare slabs gain in DFT. Band edges are those of the unstrained bulk crystals in HSE06, plus any spin–orbit shift from r²SCAN in VASP, lined up by the atoms' potentials in each slab's middle, and followed to the interface along any field there.", "check_against_measurements": {"summary": "The valence offsets were compared with published measurements on 103 pairs, whatever face was measured, and the conduction offsets on 40, many of them derived from measured gaps. They were 0.91 and 0.93 eV off (root mean square). Half of the valence offsets were within 0.38 eV, but 19 missed by over 1 eV, and the worst by 3.9 eV. Sorted afterwards, those with a face that is said to be made neutral by a partly filled plane, or with a warning of a field, did no better than predicting no change, and those with a gap of over 6 eV were about 1.2 eV off. The work and the dipole are unchecked. About a fifth of the library was added after this comparison: most of its magnets, ordered alloys and semimetals, every crystal of over 24 atoms, and those with Pr, Nd or a noble gas.", "properties": {"valence offset": {"bar": "missed, with a mean error in a change of 0.92 eV, against a bar of 0.35 and 1.76 for predicting no change", "least_change_taken_as_resolved": "0.95 eV"}, "conduction offset": {"bar": "missed, with a mean error in a change of 0.70 eV, against a bar of 0.35 and 1.42 for predicting no change", "least_change_taken_as_resolved": "0.95 eV"}}}, "known_limit": "Our DFT code often warns that a k-mesh, which is shifted off Γ, lacks the crystal's symmetry. For 107 bulk crystals with that warning, the HSE06 gaps were within 0.1 eV of VASP's. Its effect on the slabs is untested.", "warnings": ["Nothing tests how far the two crystals would react in time, or whether this interface could be grown. Other faces, endings or oxygen contents can give very different values."], "caution": "Some of these results are doubtful; see the notes after them.", "substrate": {"formula": "CuAlTe2", "space_group": "I-42d", "lattice_lengths_A": [6.017, 6.017, 11.96], "face": "(001)", "cells_in_the_ending": 1, "outer_planes_before_relaxing": "Te, CuAl at 1.5 Å, Te₂ at 3.0 Å (the cut goes through a plane of Te₂, and leaves it partly filled, with Te)", "on_the_relaxed_bare_face": "each element's outermost atom lies at a depth of 0.0 Å for Te, 2.0 Å for Cu and 2.1 Å for Al", "hse06_gap_eV": 2.11, "r2scan_rvv10_gap_without_spin_orbit_coupling_eV": 1.69, "spin_orbit_coupling_included": true, "bare_ionisation_energy_eV": 5.92, "bare_electron_affinity_eV": 3.81}, "film": {"formula": "SnSe", "space_group": "Cmcm", "lattice_lengths_A": [4.255, 11.738, 4.228], "face": "(010)", "cells_in_the_ending": 1, "outer_planes_before_relaxing": "SnSe, SnSe at 2.8 Å", "on_the_relaxed_bare_face": "each element's outermost atom lies at a depth of 0.0 Å for Sn and 0.3 Å for Se", "note": "The lattice lengths are the unstrained crystal's, and the bare levels the strained film's.", "hse06_gap_eV": 0.49, "r2scan_rvv10_gap_without_spin_orbit_coupling_eV": 0.32, "spin_orbit_coupling_included": true, "bare_ionisation_energy_eV": 4.46, "bare_electron_affinity_eV": 3.97}, "fit": "2 cells of SnSe(010) on 1 of CuAlTe₂(001), with [10-1] along [100], in 36.2 Å² and 60 atoms; the film is strained by +0.6% and +0.0% in the plane and +0.0% along its normal", "values": {"valence_offset_eV": 1.15, "conduction_offset_eV": -0.47, "work_of_separation_J_per_m2": 0.21, "shortest_distance_across_A": 3.67, "interface_dipole_eV": -0.31, "alignment": "straddling (type I), with the lower conduction edge in SnSe and the higher valence edge in SnSe"}, "standard_errors": {}, "definitions": {"valence_offset_eV": "The film's valence edge less the substrate's.", "conduction_offset_eV": "The film's conduction edge less the substrate's.", "work_of_separation_J_per_m2": "The energy to part the interface into two relaxed slabs, with the film still strained.", "shortest_distance_across_A": "The shortest distance between an atom of the substrate and one of the film.", "interface_dipole_eV": "How far joining raises the film's levels against the substrate's, from where a common vacuum level puts them."}, "search": ["the learned potential PET-MAD, with D3's dispersion, relaxed 32 placings, and has a work of separation of 0.22 J/m² for this one", "CuAlTe₂ ends, before relaxing and in one cell of its face, in Te, CuAl at 1.5 Å, Te₂ at 3.0 Å (the cut goes through a plane of Te₂, and leaves it partly filled, with Te)", "SnSe ends, before relaxing and in one cell of its face, in SnSe, SnSe at 2.8 Å"], "other_endings": [], "bonding": "shortest distance across 3.67 Å (Sn–Te, the film's atom first); contacts within 1.17 times their covalent radii and 0.7 Å of both atoms' shortest: none", "structure": {"cell_A": [[6.017, 0.0, 0.0], [0.0, 6.017, 0.0], [0.0, 0.0, 60.48]], "symbols": "Te Cu Al Te Te Cu Al Te Te Cu Al Te Te Cu Al Te Te Cu Al Te Te Cu Al Te Te Cu Al Te Sn Se Se Sn Sn Se Se Sn Sn Se Se Sn Sn Se Se Sn Sn Se Se Sn Sn Se Se Sn Sn Se Se Sn Sn Se Se Sn", "substrate_atoms": 28, "positions_from_the_learned_potential_A": [[4.41, 4.87, 7.55], [3.63, 3.64, 9.55], [5.47, 5.57, 9.64], [1.52, 4.51, 10.87], [4.42, 1.6, 10.91], [2.99, 6.02, 12.37], [0.03, 3.0, 12.42], [4.51, 4.57, 13.9], [1.5, 1.45, 13.9], [0.0, 0.0, 15.4], [3.01, 3.01, 15.4], [4.57, 1.5, 16.89], [1.45, 4.51, 16.89], [0.0, 3.01, 18.39], [3.01, 0.0, 18.39], [1.5, 1.56, 19.88], [4.51, 4.46, 19.88], [3.01, 3.01, 21.38], [0.0, 0.0, 21.38], [1.56, 4.51, 22.87], [4.46, 1.5, 22.87], [3.0, 0.01, 24.41], [6.01, 2.99, 24.34], [4.63, 4.62, 25.86], [1.52, 1.52, 25.89], [0.67, 5.42, 27.19], [2.57, 3.59, 27.08], [1.86, 4.62, 29.21], [2.22, 4.58, 52.93], [2.42, 1.66, 52.68], [2.41, 4.66, 50.23], [2.18, 1.6, 49.98], [3.97, 3.09, 47.0], [0.97, 3.09, 46.76], [3.98, 3.08, 44.3], [0.96, 3.08, 44.06], [2.47, 4.59, 41.13], [2.47, 1.58, 40.89], [2.47, 4.59, 38.43], [2.47, 1.58, 38.19], [3.57, 2.97, 35.18], [3.78, 0.18, 34.93], [3.77, 3.19, 32.48], [0.6, 3.13, 32.27], [5.23, 1.57, 52.93], [5.43, 4.67, 52.68], [5.42, 1.65, 50.23], [5.19, 4.61, 49.98], [0.96, 0.08, 47.0], [3.97, 0.08, 46.76], [0.97, 0.08, 44.3], [3.97, 0.07, 44.06], [5.48, 1.58, 41.13], [5.48, 4.59, 40.89], [5.48, 1.58, 38.43], [5.48, 4.59, 38.19], [0.53, 0.15, 35.22], [0.77, 2.93, 35.0], [0.78, 5.92, 32.53], [3.59, 5.97, 32.2]], "relaxed_positions_A": [[4.41, 4.87, 7.55], [3.63, 3.64, 9.55], [5.47, 5.57, 9.64], [1.52, 4.51, 10.87], [4.42, 1.6, 10.91], [2.99, 6.02, 12.37], [0.03, 3.0, 12.42], [4.51, 4.57, 13.9], [1.5, 1.45, 13.9], [0.0, 0.0, 15.4], [3.01, 3.01, 15.4], [4.57, 1.5, 16.89], [1.45, 4.51, 16.89], [0.0, 3.01, 18.39], [3.01, 0.0, 18.39], [1.5, 1.56, 19.88], [4.51, 4.46, 19.88], [3.01, 3.01, 21.38], [0.0, 0.0, 21.38], [1.56, 4.51, 22.87], [4.46, 1.5, 22.87], [3.02, 0.01, 24.4], [6.02, 2.98, 24.36], [4.61, 4.61, 25.86], [1.52, 1.49, 25.91], [0.63, 5.43, 27.21], [2.54, 3.59, 27.12], [1.82, 4.64, 29.24], [2.07, 4.5, 52.9], [2.26, 1.58, 52.65], [2.25, 4.58, 50.2], [2.03, 1.52, 49.95], [3.82, 3.0, 46.97], [0.81, 3.0, 46.73], [3.82, 3.0, 44.27], [0.81, 3.0, 44.03], [2.31, 4.51, 41.1], [2.32, 1.5, 40.86], [2.32, 4.51, 38.4], [2.31, 1.5, 38.16], [3.62, 3.12, 35.18], [3.82, 0.02, 34.96], [3.81, 3.04, 32.47], [0.64, 3.02, 32.31], [5.08, 1.49, 52.9], [5.27, 4.59, 52.65], [5.26, 1.57, 50.2], [5.04, 4.53, 49.95], [0.81, -0.0, 46.97], [3.82, -0.0, 46.73], [0.81, -0.01, 44.27], [3.82, -0.01, 44.03], [5.32, 1.5, 41.1], [5.33, 4.51, 40.86], [5.33, 1.5, 38.4], [5.32, 4.51, 38.16], [0.6, 0.0, 35.22], [0.81, 3.09, 35.02], [0.82, 6.1, 32.52], [3.64, 6.11, 32.25]], "largest_force_eV_per_A": 0.05}, "notes_on_the_results": {"warnings": ["CuAlTe₂'s bare levels, and so the dipole, are those of its partly filled plane, and may be far from a real surface's. So may the line-up, where the crystals hardly bond.", "The joined cell has next to no gap in r²SCAN, so the offsets depend on how the states there are filled."]}, "run_times": ["structure search with the learned potential PET-MAD and D3 (60 atoms): 122 s on 16 vCPUs (AMD EPYC).", "r²SCAN+rVV10 potentials and edges of a bulk crystal in our DFT code, 2 runs (4 to 8 atoms): 6 to 8 s each on 16 vCPUs (AMD EPYC).", "HSE06 band edges of a bulk crystal in our DFT code, 2 runs (4 to 8 atoms): 9 to 17 s each on 16 vCPUs (AMD EPYC).", "r²SCAN+rVV10 relaxation of a slab in our DFT code, 3 runs (28 to 60 atoms): 69 to 495 s each on 16 vCPUs (Intel Xeon).", "r²SCAN+rVV10 single point of a slab in our DFT code, 3 runs (28 to 60 atoms): 34 to 93 s each on 16 vCPUs (Intel Xeon)."]}